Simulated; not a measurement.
{"series": "On amorphous SiO₂ with 1.4 free OH per nm², a reagent converts the oxide: one Si atom leaves with F ligands, and the rest of the reagent stays", "what_changes": "the reagent", "about": "These values are gathered from the members' own records, and the series may have further members that aren't given here. A pair of members is compared in the methods that have both. The methods disagree on it if two put it in opposite orders, each by more than any stated margin, and it's otherwise too close to tell if one is within that margin. Signs are counted likewise. A percentage is null where the mean size is within the margin. Agreement between methods doesn't show that they're right.", "quantities": [{"quantity": "the energy of the conversion, in eV", "methods_and_checks": ["A model of a step in thermal atomic layer etching. Materials and reagents are varied systematically, so this pair needn't be a known or workable etch. Each value is the energy of its equation's right side less the left, so a large positive one is a very unfavourable step. What isn't in square brackets is a gas. Each gas is the one written molecule, though some would condense or form dimers, as those of Al and Ga do strongly. A conversion counts from the free reagent and the bare surface, so it includes the binding of all that stays. The merely adsorbed reagent may lie far lower, so a negative value doesn't show that the oxide is etched. Plane-wave PAW DFT, with no zero-point terms. Learned potentials proposed the structures, r²SCAN+rVV10 converged them, and any other method is a single point on those. RPBE has no dispersion term, so can put a state that dispersion binds, as it does a large adsorbed molecule, far too high. This sort of step hasn't been checked against measurements on surfaces. With two or more ligands on the atom, one search alone can miss a far lower form. "], "members": [{"member": "BF₃", "note": "[surface] + 2 BF₃ → [converted surface, 2 F] + SiF₄. In the converted surface, 1 of the surface's own O has changed site. That state's energy includes this, on which the methods can differ much. By a learned potential, the surface with 2 B in place of its Si atom, and 2 F adsorbed is metastable by about 0.4 eV. The reacting Si is in a strained three-membered ring, so it's probably more reactive than most of a silica surface. The whole face can rebuild to a lower form. Its own record lists a doubt.", "r²SCAN+rVV10": -2.54, "HSE06-D3(BJ)": -2.37, "rev-vdW-DF2": -2.26, "RPBE": -1.76, "ωB97M-V": -2.44}, {"member": "NbF₅", "note": "[surface] + NbF₅ → [converted surface, 1 F] + SiF₄. In the converted surface, 1 of the surface's own O has changed site. That state's energy includes this, on which the methods can differ much. By a learned potential, the surface with 1 Nb in place of its Si atom, and 1 F adsorbed is metastable by about 1.0 eV. The reacting Si is in a strained three-membered ring, so it's probably more reactive than most of a silica surface. The whole face can rebuild to a lower form. Its own record lists a doubt.", "r²SCAN+rVV10": -1.21, "HSE06-D3(BJ)": -1.27, "rev-vdW-DF2": -1.01, "RPBE": -0.56, "ωB97M-V": -1.15}, {"member": "TaF₅", "note": "[surface] + TaF₅ → [converted surface, 1 F] + SiF₄. In the converted surface, 1 of the surface's own O has changed site. That state's energy includes this, on which the methods can differ much. The reacting Si is in a strained three-membered ring, so it's probably more reactive than most of a silica surface. The whole face can rebuild to a lower form. Its own record lists a doubt.", "r²SCAN+rVV10": -1.25, "HSE06-D3(BJ)": -1.31, "rev-vdW-DF2": -1.04, "RPBE": -0.58, "ωB97M-V": -1.22}, {"member": "TiF₄", "note": "[surface] + TiF₄ → [converted surface] + SiF₄. The reacting Si is in a strained three-membered ring, so it's probably more reactive than most of a silica surface. The whole face can rebuild to a lower form. Its own record lists a doubt.", "r²SCAN+rVV10": -0.4, "HSE06-D3(BJ)": -0.46, "rev-vdW-DF2": -0.27, "RPBE": -0.16, "ωB97M-V": -0.36}, {"member": "WF₆", "note": "[surface] + WF₆ → [converted surface, 2 F] + SiF₄. In the converted surface, 1 of the surface's own O has changed site. That state's energy includes this, on which the methods can differ much. By a learned potential, the surface with 1 W in place of its Si atom, and 2 F adsorbed is metastable by about 1.2 eV. The reacting Si is in a strained three-membered ring, so it's probably more reactive than most of a silica surface. The whole face can rebuild to a lower form. Its own record lists a doubt.", "r²SCAN+rVV10": -2.08, "HSE06-D3(BJ)": -2.3, "rev-vdW-DF2": -1.79, "RPBE": -1.12, "ωB97M-V": -2.16}], "agreement": {"margin": 0.03, "all methods but RPBE": {"on_each_member's_sign": {"agree": 5, "disagree": 0}, "on_each_pair's_order": {"agree": 9, "disagree": 0, "too_close_to_tell": 1}}, "all methods": {"on_each_member's_sign": {"agree": 5, "disagree": 0}, "on_each_pair's_order": {"agree": 9, "disagree": 0, "too_close_to_tell": 1}}, "HSE06-D3(BJ) against r²SCAN+rVV10": {"on_each_member's_sign": {"agree": 5, "disagree": 0}, "on_each_pair's_order": {"agree": 10, "disagree": 0}, "mean_difference": -0.046, "mean_absolute_difference_as_percent_of_the_mean_size": 7.6, "mean_absolute_difference_in_changes_between_members_as_percent_of_their_mean_size": 15.1}, "rev-vdW-DF2 against r²SCAN+rVV10": {"on_each_member's_sign": {"agree": 5, "disagree": 0}, "on_each_pair's_order": {"agree": 9, "disagree": 0, "too_close_to_tell": 1}, "mean_difference": 0.222, "mean_absolute_difference_as_percent_of_the_mean_size": 14.8, "mean_absolute_difference_in_changes_between_members_as_percent_of_their_mean_size": 7.8}, "ωB97M-V against r²SCAN+rVV10": {"on_each_member's_sign": {"agree": 5, "disagree": 0}, "on_each_pair's_order": {"agree": 10, "disagree": 0}, "mean_difference": 0.03, "mean_absolute_difference_as_percent_of_the_mean_size": 4.1, "mean_absolute_difference_in_changes_between_members_as_percent_of_their_mean_size": 7.6}, "RPBE against r²SCAN+rVV10": {"on_each_member's_sign": {"agree": 5, "disagree": 0}, "on_each_pair's_order": {"agree": 9, "disagree": 0, "too_close_to_tell": 1}, "mean_difference": 0.66, "mean_absolute_difference_as_percent_of_the_mean_size": 44.1, "mean_absolute_difference_in_changes_between_members_as_percent_of_their_mean_size": 30.5}}}]}